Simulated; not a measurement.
{"material": "Fm-3m Ar(100) on P-31m CaSb₂O₆(10-12)", "family": "junctions of semiconductors and insulators", "design": {"substrate": "CaSb2O6", "film": "Ar", "fit": 1}, "method": "One abrupt interface between two stoichiometric slabs in vacuum, at 0 K, with the film strained to the substrate. Indices are on the axes of each space group's standard setting. Each crystal was relaxed beforehand in r²SCAN+rVV10 in VASP. The learned potential PET-MAD ranked its faces and endings, and with D3 chose the arrangement, and but for magnetic metals and some other magnets set the film's thinning and inner displacements and each slab's far face, which DFT holds as they are. r²SCAN+rVV10 in our DFT code (PAW, 480 eV, dipole correction) relaxed up to 6 Å on each side of the interface, and the same atoms of each slab alone, for up to three pairs of endings. The values are those of the pair with the highest work of separation less the cost of its two cuts, which is the potential's less what the bare slabs gain in DFT. Band edges are those of the unstrained bulk crystals in HSE06, plus any spin–orbit shift from r²SCAN in VASP, lined up by the atoms' potentials in each slab's middle, and followed to the interface along any field there.", "check_against_measurements": {"summary": "The valence offsets were compared with published measurements on 103 pairs, whatever face was measured, and the conduction offsets on 40, many of them derived from measured gaps. They were 0.91 and 0.93 eV off (root mean square). Half of the valence offsets were within 0.38 eV, but 19 missed by over 1 eV, and the worst by 3.9 eV. Sorted afterwards, those with a face that is said to be made neutral by a partly filled plane, or with a warning of a field, did no better than predicting no change, and those with a gap of over 6 eV were about 1.2 eV off. The work and the dipole are unchecked. About a fifth of the library was added after this comparison: most of its magnets, ordered alloys and semimetals, every crystal of over 24 atoms, and those with Pr, Nd or a noble gas.", "properties": {"valence offset": {"bar": "missed, with a mean error in a change of 0.92 eV, against a bar of 0.35 and 1.76 for predicting no change", "least_change_taken_as_resolved": "0.95 eV"}, "conduction offset": {"bar": "missed, with a mean error in a change of 0.70 eV, against a bar of 0.35 and 1.42 for predicting no change", "least_change_taken_as_resolved": "0.95 eV"}}}, "known_limit": "Our DFT code often warns that a k-mesh, which is shifted off Γ, lacks the crystal's symmetry. For 107 bulk crystals with that warning, the HSE06 gaps were within 0.1 eV of VASP's. Its effect on the slabs is untested.", "warnings": ["Nothing tests how far the two crystals would react in time, or whether this interface could be grown. Other faces, endings or oxygen contents can give very different values."], "caution": "Some of these results are doubtful; see the notes after them.", "substrate": {"formula": "CaSb2O6", "space_group": "P-31m", "lattice_lengths_A": [5.253, 5.253, 4.989], "face": "(10-12)", "cells_in_the_ending": 1, "outer_planes_before_relaxing": "SbO, O₂ at 0.7 Å, CaO at 1.0 Å, O at 1.4 Å (the cut goes through a plane of SbO₂, and leaves it partly filled, with SbO)", "on_the_relaxed_bare_face": "each element's outermost atom lies at a depth of 0.0 Å for O, 0.8 Å for Sb and 1.2 Å for Ca", "hse06_gap_eV": 4.8, "r2scan_rvv10_gap_without_spin_orbit_coupling_eV": 3.64, "spin_orbit_coupling_included": true, "bare_ionisation_energy_eV": 8.83, "bare_electron_affinity_eV": 4.03}, "film": {"formula": "Ar", "space_group": "Fm-3m", "lattice_lengths_A": [5.176, 5.176, 5.176], "face": "(100)", "cells_in_the_ending": 1, "outer_planes_before_relaxing": "Ar, Ar at 2.6 Å", "note": "The lattice lengths are the unstrained crystal's, and the bare levels the strained film's.", "hse06_gap_eV": 10.41, "r2scan_rvv10_gap_without_spin_orbit_coupling_eV": 9.53, "spin_orbit_coupling_included": false, "bare_ionisation_energy_eV": 10.9, "bare_electron_affinity_eV": 0.49}, "fit": "4 cells of Ar(100) on 1 of CaSb₂O₆(10-12), with [001] along [1-210], in 54.5 Å² and 109 atoms; the film is strained by +1.5% and +0.2% in the plane and −1.1% along its normal", "values": {"valence_offset_eV": -2.33, "conduction_offset_eV": 3.28, "work_of_separation_J_per_m2": 0.14, "shortest_distance_across_A": 3.12, "interface_dipole_eV": -0.26, "alignment": "straddling (type I), with the lower conduction edge in CaSb₂O₆ and the higher valence edge in CaSb₂O₆"}, "standard_errors": {}, "definitions": {"valence_offset_eV": "The film's valence edge less the substrate's.", "conduction_offset_eV": "The film's conduction edge less the substrate's.", "work_of_separation_J_per_m2": "The energy to part the interface into two relaxed slabs, with the film still strained.", "shortest_distance_across_A": "The shortest distance between an atom of the substrate and one of the film.", "interface_dipole_eV": "How far joining raises the film's levels against the substrate's, from where a common vacuum level puts them."}, "search": ["the learned potential PET-MAD, with D3's dispersion, relaxed 32 placings, and has a work of separation of 0.13 J/m² for this one", "CaSb₂O₆ ends, before relaxing and in one cell of its face, in SbO, O₂ at 0.7 Å, CaO at 1.0 Å, O at 1.4 Å (the cut goes through a plane of SbO₂, and leaves it partly filled, with SbO)"], "other_endings": [], "bonding": "shortest distance across 3.12 Å (Ar–O, the film's atom first); contacts within 1.17 times their covalent radii and 0.7 Å of both atoms' shortest: Ar–Ca 1.8 per nm² at 3.30 Å", "structure": {"cell_A": [[5.253, 0.0, 0.0], [0.0, 10.377, 0.0], [0.0, 0.0, 51.84]], "symbols": "O Sb O O Ca O O Sb O O Sb O O Ca O O Sb O O Sb O O Ca O O Sb O O Sb O O Ca O O Sb O O Sb O O Ca O O Sb O O Sb O O Ca O O Sb O O Sb O O Ca O O Sb O O Sb O O Ca O O Sb O O Sb O O Ca O O Sb O Ar Ar Ar Ar Ar Ar Ar Ar Ar Ar Ar Ar Ar Ar Ar Ar Ar Ar Ar Ar Ar Ar Ar Ar Ar Ar Ar Ar", "substrate_atoms": 81, "positions_from_the_learned_potential_A": [[0.46, 4.65, 6.78], [0.31, 2.86, 7.55], [4.8, 1.28, 6.95], [3.6, 6.51, 7.56], [5.19, 9.67, 7.97], [1.99, 2.41, 8.16], [0.93, 7.49, 8.11], [5.2, 5.73, 8.4], [4.58, 3.85, 8.93], [3.24, 9.0, 8.97], [2.6, 7.09, 9.15], [1.62, 5.38, 9.45], [0.94, 0.02, 9.87], [2.64, 3.29, 10.07], [4.27, 6.44, 10.06], [3.6, 1.06, 10.44], [2.62, 9.73, 10.73], [1.91, 7.88, 10.87], [0.7, 2.53, 11.27], [5.24, 0.68, 11.5], [4.28, 9.32, 11.75], [3.61, 4.02, 12.07], [5.24, 7.16, 12.15], [1.66, 0.02, 12.37], [0.97, 5.05, 12.64], [5.25, 3.34, 12.94], [4.56, 1.48, 13.17], [3.32, 6.52, 13.44], [2.63, 4.67, 13.67], [1.66, 2.95, 13.98], [0.97, 7.99, 14.25], [2.63, 0.81, 14.4], [4.29, 4.01, 14.55], [3.59, 9.04, 14.83], [2.63, 7.33, 15.13], [1.93, 5.47, 15.36], [0.69, 0.13, 15.63], [0.0, 8.66, 15.86], [4.29, 6.94, 16.16], [3.59, 1.6, 16.44], [5.25, 4.8, 16.59], [1.66, 7.99, 16.74], [0.97, 2.66, 17.01], [5.25, 0.94, 17.32], [4.56, 9.46, 17.55], [3.32, 4.12, 17.82], [2.63, 2.27, 18.05], [1.66, 0.55, 18.35], [0.97, 5.59, 18.62], [2.63, 8.79, 18.78], [4.29, 1.61, 18.93], [3.59, 6.64, 19.2], [2.63, 4.93, 19.5], [1.93, 3.07, 19.73], [0.69, 8.11, 20.01], [0.0, 6.26, 20.23], [4.29, 4.54, 20.54], [3.59, 9.6, 20.84], [0.01, 2.43, 21.04], [1.65, 5.58, 21.11], [0.97, 0.28, 21.44], [0.01, 8.92, 21.68], [4.55, 7.07, 21.9], [3.34, 1.72, 22.33], [2.63, 10.25, 22.47], [1.64, 8.53, 22.75], [0.98, 3.15, 23.14], [2.61, 6.31, 23.11], [4.31, 9.57, 23.31], [3.63, 4.22, 23.74], [2.65, 2.51, 24.05], [2.01, 0.6, 24.23], [0.67, 5.74, 24.25], [0.05, 3.87, 24.79], [4.31, 2.11, 25.1], [3.26, 7.2, 25.03], [0.06, 10.3, 25.2], [1.65, 3.1, 25.64], [0.46, 8.33, 26.24], [4.94, 6.75, 25.64], [4.78, 4.95, 26.41], [4.78, 2.59, 45.06], [2.16, 2.59, 42.34], [4.8, 2.61, 39.64], [2.17, 2.61, 37.08], [4.8, 2.61, 34.52], [2.2, 2.62, 31.62], [4.89, 2.7, 29.02], [4.78, 7.78, 45.06], [2.16, 7.78, 42.34], [4.8, 7.79, 39.64], [2.17, 7.79, 37.08], [4.8, 7.79, 34.52], [2.13, 7.8, 31.91], [4.74, 7.89, 29.47], [2.16, 5.18, 45.06], [4.79, 5.19, 42.34], [2.17, 5.2, 39.64], [4.8, 5.2, 37.08], [2.17, 5.2, 34.52], [4.8, 5.14, 31.84], [2.15, 5.54, 28.59], [2.16, 10.37, 45.06], [4.79, 10.38, 42.34], [2.17, 0.01, 39.64], [4.8, 0.01, 37.08], [2.17, 0.01, 34.52], [4.81, 0.15, 31.84], [2.45, 0.11, 28.16]], "relaxed_positions_A": [[0.46, 4.65, 6.78], [0.31, 2.86, 7.55], [4.8, 1.28, 6.95], [3.6, 6.51, 7.56], [5.19, 9.67, 7.97], [1.99, 2.41, 8.16], [0.93, 7.49, 8.11], [5.2, 5.73, 8.4], [4.58, 3.85, 8.93], [3.24, 9.0, 8.97], [2.6, 7.09, 9.15], [1.62, 5.38, 9.45], [0.94, 0.02, 9.87], [2.64, 3.29, 10.07], [4.27, 6.44, 10.06], [3.6, 1.06, 10.44], [2.62, 9.73, 10.73], [1.91, 7.88, 10.87], [0.7, 2.53, 11.27], [5.24, 0.68, 11.5], [4.28, 9.32, 11.75], [3.61, 4.02, 12.07], [5.24, 7.16, 12.15], [1.66, 0.02, 12.37], [0.97, 5.05, 12.64], [5.25, 3.34, 12.94], [4.56, 1.48, 13.17], [3.32, 6.52, 13.44], [2.63, 4.67, 13.67], [1.66, 2.95, 13.98], [0.97, 7.99, 14.25], [2.63, 0.81, 14.4], [4.29, 4.01, 14.55], [3.59, 9.04, 14.83], [2.63, 7.33, 15.13], [1.93, 5.47, 15.36], [0.69, 0.13, 15.63], [0.0, 8.66, 15.86], [4.29, 6.94, 16.16], [3.59, 1.6, 16.44], [5.25, 4.8, 16.59], [1.66, 7.99, 16.74], [0.97, 2.66, 17.01], [5.25, 0.94, 17.32], [4.56, 9.46, 17.55], [3.32, 4.12, 17.82], [2.63, 2.27, 18.05], [1.66, 0.55, 18.35], [0.97, 5.59, 18.62], [2.63, 8.79, 18.78], [4.29, 1.61, 18.93], [3.59, 6.64, 19.2], [2.63, 4.93, 19.5], [1.93, 3.07, 19.73], [0.69, 8.11, 20.01], [0.0, 6.26, 20.23], [4.29, 4.54, 20.54], [3.61, 9.59, 20.84], [0.02, 2.42, 21.04], [1.65, 5.57, 21.1], [0.99, 0.27, 21.44], [0.02, 8.92, 21.69], [4.57, 7.07, 21.91], [3.35, 1.71, 22.32], [2.65, 10.23, 22.47], [1.66, 8.52, 22.75], [1.0, 3.14, 23.12], [2.62, 6.3, 23.1], [4.33, 9.57, 23.32], [3.64, 4.19, 23.73], [2.66, 2.5, 24.03], [2.01, 0.59, 24.21], [0.68, 5.71, 24.24], [0.06, 3.84, 24.77], [4.32, 2.1, 25.08], [3.28, 7.16, 25.02], [0.08, 10.28, 25.26], [1.66, 3.08, 25.62], [0.5, 8.26, 26.21], [4.95, 6.7, 25.62], [4.8, 4.92, 26.39], [4.78, 2.64, 44.6], [2.16, 2.65, 41.88], [4.8, 2.66, 39.19], [2.17, 2.66, 36.63], [4.8, 2.66, 34.07], [2.19, 2.64, 31.27], [4.99, 2.38, 28.47], [4.78, 7.83, 44.6], [2.16, 7.84, 41.88], [4.8, 7.85, 39.19], [2.17, 7.85, 36.63], [4.8, 7.85, 34.07], [2.1, 7.81, 31.51], [4.64, 7.79, 29.08], [2.15, 5.24, 44.6], [4.79, 5.24, 41.88], [2.17, 5.26, 39.19], [4.8, 5.26, 36.63], [2.17, 5.26, 34.07], [4.8, 5.11, 31.37], [2.14, 5.22, 28.51], [2.15, 10.43, 44.6], [4.79, 10.43, 41.88], [2.17, 0.07, 39.19], [4.8, 0.07, 36.63], [2.17, 0.07, 34.07], [4.78, 0.11, 31.44], [2.51, 0.05, 27.47]], "largest_force_eV_per_A": 0.063}, "notes_on_the_results": {"warnings": ["CaSb₂O₆'s bare levels, and so the dipole, are those of its partly filled plane, and may be far from a real surface's. So may the line-up, where the crystals hardly bond.", "The joined cell has rearranged, moving an atom of Ar in Ar by 1.5 Å, and another search could end elsewhere."]}, "run_times": ["structure search with the learned potential PET-MAD and D3 (109 atoms): 264 s on 16 vCPUs (AMD EPYC).", "r²SCAN+rVV10 potentials and edges of a bulk crystal in our DFT code, 2 runs (1 to 9 atoms): 4 to 9 s each on 16 vCPUs (AMD EPYC, Intel Xeon).", "HSE06 band edges of a bulk crystal in our DFT code, 2 runs (1 to 9 atoms): 5 to 10 s each on 16 vCPUs (AMD EPYC).", "r²SCAN+rVV10 relaxation of a slab in our DFT code, 3 runs (28 to 109 atoms): 27 to 628 s each on 16 vCPUs (Intel Xeon).", "r²SCAN+rVV10 single point of a slab in our DFT code, 3 runs (28 to 109 atoms): 10 to 62 s each on 16 vCPUs (Intel Xeon)."]}